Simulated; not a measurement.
{"property": "how strain changes a point defect's energies", "host": "rutile SnO2", "formula": "SnO2", "defect": "a vacancy of Sn", "symbol": "v_Sn", "method": "Plane-wave PAW DFT, in a supercell of 120 sites with one k-point away from Γ, Gaussian smearing of 0.01 eV and no symmetry, at 0 K and without vibrations, dispersion or spin–orbit coupling. Each charge starts from its own lowest site, structure and spin, which a search of many sites, rebonded shapes and random moves had found in r²SCAN and HSE06, without strain and with an older build. HSE06 relaxed the atoms to 0.005 eV/Å without strain, and to 0.01 at each strain of the series. DD-r²SCAN and r²SCAN each moved the atoms again, without strain. Each method has its own lattice and elastic constants, and its cutoff's middle is 510 eV in HSE06, 570 eV in DD-r²SCAN and 570 eV in r²SCAN. DD-r²SCAN is a dielectric-dependent global hybrid on r²SCAN, whose 24.3% of exact exchange is the inverse of r²SCAN's optical permittivity. G₀W₀ gives only the slope of the host's gap, on r²SCAN's orbitals and lattice and among 4×4×4 k-points, and warned that its gap or screening isn't converged. Each relaxed cell was searched for lower electronic states. A strained one starts from the unstrained structure and magnetic order, so another form may come lower under strain. Dipoles come from the stress less the perfect supercell's, averaged over the defect's own symmetry.", "known_error": "Against measurements, and as a share of their mean size, HSE06 missed the volumes of 12 dopants in Si, Ge, GaAs and diamond by 20% on average, the pressure shifts of 16 levels in Si, Ge, GaAs and InP by 19%, and the traceless dipoles of 6 defects in Si and diamond by 26%, with every clear sign right. Most of those levels' shifts are largely the band's own. No other host was checked, and so no oxide or nitride.", "definitions": "Strain and stress are positive in tension. The conventional cell's a lies along x and its b in the plane of x and y, and tensors are listed as xx, yy, zz, yz, xz and xy. The elastic dipole is minus the formation energy's slope in the strain, with the atoms' chemical potentials fixed. The relaxation volume is that energy's slope in the pressure, where 1 Å³ is 6.24 meV/GPa. It's the crystal's change of volume at a fixed number of sites. An atom's listed neighbours are only its nearest, and may leave out bonds that are over about a tenth longer. So these volumes and the series leave out the new site that a vacancy's atom may take elsewhere, which its formation volume and enthalpy would include. Under biaxial strain the crystal is a film on the named plane with a free face, and under uniaxial stress a bar along the named direction with free sides, both by linear elasticity. Slopes are for the printed orientation under each equivalent plane or direction. The series takes at each sign the one that lowers the energy most, as if the defect could turn. The values hold only for the printed form and its copies under the host's symmetry. Any form on an unlike site or along an unlike bond wasn't strained, though it can lie close in energy and have slopes of the other sign.", "notes": ["At the charge 0: The search met a lower arrangement of the same atoms, as another defect or with the host rebuilt, so this one is only metastable.", "At the charge 0: The search had doubts of its own about this state, such as a rearranged host or a poor fit to a point charge.", "At the charge 0: Another spin lay close in the search, so the spin is uncertain.", "By the search it can also take the charge -4, -3 and -1, at which it wasn't strained."], "host_crystal": {"space_group": "P4_2/mnm", "a_b_c_Å": {"HSE06": [4.755, 4.755, 3.188], "DD-r²SCAN": [4.721, 4.721, 3.172], "r²SCAN": [4.76, 4.76, 3.201]}, "volume_per_atom_Å3": {"HSE06": 12.01, "DD-r²SCAN": 11.78, "r²SCAN": 12.08}, "bulk_modulus_GPa": {"HSE06": 206, "DD-r²SCAN": 227, "r²SCAN": 203}, "elastic_constants_in_HSE06_GPa": {"C11": 259, "C12": 173, "C13": 155, "C33": 454, "C44": 101, "C66": 206}, "band_gap_eV": {"HSE06": 2.94, "DD-r²SCAN": 4.32, "r²SCAN": 1.78}, "gap_under_pressure_meV_per_GPa": {"HSE06": 55.0, "DD-r²SCAN": 53.7, "r²SCAN": 53.5, "G₀W₀": 69.0}}, "states": [{"charge": 0, "net_spin_μB": 0, "structure_in_HSE06": {"point_group_within_0.1_Å": "1", "in_words": "One O lies between the sites, with 2 O at 1.39 to 1.46 Å. A site of O, which in the perfect crystal has 3 neighbours at a mean 2.06 Å, is empty, with 2 Sn at 2.28 to 2.33 Å from its middle. A site of Sn, which in the perfect crystal has 6 neighbours at a mean 2.06 Å, is empty, with 5 O at 1.99 to 2.29 Å from its middle. The host's other largest moves are O by 0.47 Å.", "nearest_atoms_Å": ["O 0.93 -0.33 -0.76", "O 1.24 -0.87 -1.99", "O 1.49 1.01 -0.58", "O -1.50 -1.79 -0.40", "O -1.01 0.70 -2.12", "Sn -2.53 2.23 1.15", "O 0.94 -1.31 1.40", "Sn 0.15 -0.50 2.92"]}, "Bader_charges_and_volumes_in_HSE06": "O +0.06 e and 9.4 Å³; the perfect host's O -1.32 e and 13.1 Å³; the perfect host's Sn +2.64 e and 9.8 Å³", "elastic_dipole_eV": {"HSE06": [8.4, 4.2, 7.7, -9.4, 2.5, -7.9], "DD-r²SCAN": [7.8, 3.5, 7.5, -9.6, 2.3, -8.4], "r²SCAN": [7.3, 3.9, 6.8, -8.8, 2.5, -7.7]}, "relaxation_volume_Å3": {"HSE06": 5.1, "DD-r²SCAN": 4.2, "r²SCAN": 4.6}, "slopes_of_the_formation_energy": {"meV_per_%_of_biaxial_strain": {"(0 0 1)": {"HSE06": -73, "DD-r²SCAN": -61, "r²SCAN": -66}}, "meV_per_%_of_strain_under_uniaxial_stress": {"[1 0 0]": {"HSE06": -48, "DD-r²SCAN": -46, "r²SCAN": -40}, "[0 1 0]": {"HSE06": 17, "DD-r²SCAN": 22, "r²SCAN": 14}}}}], "agreement_of_the_methods": "Each of the defect's volumes and slopes has 3 methods. Of the 4 that aren't close to zero, they agree on every sign, and their range is a median 17% of the largest size.", "series_in_HSE06": {"hydrostatic_pressure": {"volume_change_%": [-1.5, 0.0, 1.5], "pressure_GPa": [3.22, 0.0, -2.96], "band_gap_eV": [3.117, 2.944, 2.778], "charge_0": {"change_in_formation_energy_meV": [83, 0, -112], "mean_distance_from_an_empty_site_of_Sn_to_its_neighbours_less_any_that_has_left_its_site_Å": [2.116, 2.14, 2.164]}}, "biaxial_strain_on_(0 0 1)": {"strain_%": [-2.0, -1.0, 0.0, 1.0, 2.0], "stress_GPa": [-6.99, -3.38, 0.0, 3.14, 6.02], "volume_change_per_unit_strain": 1.32, "band_gap_eV": [3.184, 3.058, 2.944, 2.844, 2.76], "charge_0": {"change_in_formation_energy_meV": [50, 50, 0, -94, -230], "mean_distance_from_an_empty_site_of_Sn_to_its_neighbours_less_any_that_has_left_its_site_Å": [2.097, 2.119, 2.14, 2.161, 2.18]}}, "uniaxial_stress_along_[1 0 0]_unless_another_is_named": {"strain_%": [-1.0, 0.0, 1.0], "stress_GPa": [-1.34, 0.0, 1.36], "volume_change_per_unit_strain": 0.27, "band_gap_eV": [2.968, 2.944, 2.923], "charge_0": {"direction": ["[0 1 0]", null, "[1 0 0]"], "change_in_formation_energy_meV": [-22, 0, -52], "mean_distance_from_an_empty_site_of_Sn_to_its_neighbours_less_any_that_has_left_its_site_Å": [2.138, 2.14, 2.147]}}}, "run_times": ["HSE06 relaxation and search for lower states of the perfect supercell, in the DFT code (120 atoms): 27 s on one H200.", "HSE06 relaxation and search for lower states, in the DFT code (119 atoms): 22 s on one H200.", "HSE06 relaxations and searches for lower states under strain of the perfect supercell, in the DFT code, 3 runs (120 atoms): 38 to 43 s each on one H200.", "HSE06 relaxations and searches for lower states under strain of the perfect supercell, in the DFT code (120 atoms): 67 s on one H100.", "HSE06 relaxations and searches for lower states under strain, in the DFT code (119 atoms): 145 s on one H200.", "DD-r²SCAN relaxation and search for lower states of the perfect supercell, in the DFT code (120 atoms): 31 s on one H200.", "DD-r²SCAN relaxation and search for lower states, in the DFT code (119 atoms): 31 s on one H200.", "r²SCAN relaxation and search for lower states of the perfect supercell, in the DFT code (120 atoms): 69 s on 8 vCPUs (AMD EPYC).", "r²SCAN relaxation and search for lower states, in the DFT code (119 atoms): 160 s on 8 vCPUs (AMD EPYC)."]}